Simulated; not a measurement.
{"step": "Ir(C2H4)(Cp)* → Ir(C2H4)* + (Cp)*", "abbreviations": {"Cp": "cyclopentadienyl, C5H5"}, "face": "IrAl(110)", "method": "r²SCAN+rVV10 single points in two plane-wave PAW programs, our DFT code and VASP 6.6.1 (at 600 eV, mostly on its GW or hard potentials, with real-space projectors and from a rough start in RPBE), on a saddle and the minima on its two sides, as rev-vdW-DF2 made them from a learned potential's path. They share the slab of 64 atoms, the k-mesh and the smearing. Both values are without spin, so that they can be compared. rev-vdW-DF2 found no moment at the saddle, though r²SCAN may have a lower, magnetic state. The minima needn't be the lowest states of the reactants and products, and a star marks what is adsorbed. This tests the programs, and says nothing of the functional's own error.", "bonded": {"before": "Ir to 1 Al and 2 Ir; C to 1 Ir (×4)", "top": "Ir to 2 Al and 2 Ir; C to 1 Al; C to 1 Ir (×4)", "after": "Ir to 2 Al and 2 Ir; C to 1 Al; C to 1 Ir (×4)"}, "top_above_the_minimum_before_it_eV": {"our DFT code": 0.815, "VASP": 0.812, "difference": "0.003 eV, 0.4% of their mean size"}, "top_above_the_minimum_after_it_eV": {"our DFT code": 0.1, "VASP": 0.099, "difference": "0.001 eV, of values near zero"}, "run_times": ["r²SCAN+rVV10 single point on a slab in our DFT code, with a search for lower electronic states, 3 runs (81 atoms): 93 to 189 s each on 16 vCPUs (AMD EPYC, Intel Xeon)."]}